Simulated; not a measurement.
{"property": "segregation of a dopant, solute or vacancy to a planar fault", "host": "MoSi2", "host_structure": "C11b", "fault": "stacking fault on (1 1 0), with a shift of 1/4[1 -1 1]", "guest": "F on a site of Si", "series": ["Guests on sites of Si at the stacking fault on (1 1 0), with a shift of 1/4[1 -1 1] in C11b MoSi2"], "definition": "A segregation energy is that of the cell with the guest at a site, less that with it at the reference, 12.4 Å from the fault's middle. A negative one means that the fault binds the guest.", "method": "r²SCAN, with plane waves and PAW, in a fixed periodic cell of 132 sites, in which the faults lie 25 Å apart and the guest 9.0 Å from its images. The learned potential PET-MAD, which knows no charge, relaxed 15 starts, with the guest or its neighbours pushed off each site. r²SCAN relaxed every atom, from each ideal site and from a form off it, keeping each start's symmetry. The plane waves faded out smoothly about a cutoff of 570 eV, with Gaussian smearing of 0.2 eV, and energies are taken to zero width. It was relaxed on 3×3×1 k-points, and its energy is on 8×8×2. The DFT code's search for lower electronic states ran on each final structure, on the coarser mesh, and included magnetic ones. PBEsol and RPBE repeated the main sites as single points on r²SCAN's structures, at 510 and 510 eV. The structures were scaled by 0.998 for PBEsol and 1.010 for RPBE, which brings the pure host to that functional's own volume. There is no spin–orbit coupling, and no vibration or temperature. Neighbours are listed out to 3.14 Å, or to 1.22 times the nearest one's distance if that is more.", "known_errors": "These segregation energies haven't been checked against measurements. Wider or longer cells, or denser k-meshes, moved the energies of ten substitutional solutes in nonmagnetic elemental metals by 0.005 eV (5%) on average, and at most by 0.02. Larger cells weren't tried in compounds. A search with three times the starts and no symmetry changed one of 13 cases drawn at random, none of them an interstitial, by over 0.01 eV. That was Ni in TiN, by 0.06, which can leave its site in several directions. A metal's expansion is an estimate, corrected by the finer mesh's stress and a guessed stiffness, and can differ by 0.05 Å from its relaxed structure's.", "doubts": ["Some of these results are doubtful; see the notes after them."], "segregation_energy_on_the_site_nearest_the_fault's_middle_eV": {"r2SCAN": 0.065, "PBEsol": 0.047, "RPBE": 0.065}, "agreement": "The methods agree on the sign. They span 0.018, or 31% of their mean size.", "lowest_site_near_the_fault": {"height_ang": -5.62, "segregation_energy_eV": {"r2SCAN": -0.027, "PBEsol": -0.016, "RPBE": -0.023}}, "sites": [{"height_ang": -1.11, "segregation_energy_eV": {"r2SCAN": 0.065, "PBEsol": 0.047, "RPBE": 0.065}, "r2SCAN": {"without_the_guest": {"neighbours_ang": "1 Si at 2.566, 1 Mo at 2.573, 1 Si at 2.577, 2 Mo at 2.596, 1 Si at 2.603, 1 Mo at 2.606, 2 Si at 2.627, 1 Mo at 2.630", "bader_charge_e": -0.08}, "neighbours_ang": "1 Si at 1.880, 1 Mo at 2.093, 1 Si at 2.436, 1 Si at 2.516, 1 Mo at 2.716, 1 Si at 2.830, 1 Si at 2.915, 1 Mo at 3.066, 1 Si at 3.076, 1 Mo at 3.083, 1 Mo at 3.118", "move_off_the_site_ang": 0.83, "bader_charge_e": -0.88, "segregation_on_the_coarser_mesh_eV": 0.041}}, {"height_ang": -3.36, "segregation_energy_eV": {"r2SCAN": 0.048, "PBEsol": 0.042, "RPBE": 0.043}, "r2SCAN": {"without_the_guest": {"neighbours_ang": "1 Si at 2.572, 2 Mo at 2.595, 1 Mo at 2.601, 1 Si at 2.603, 1 Mo at 2.607, 1 Mo at 2.623, 1 Si at 2.624, 1 Si at 2.629, 1 Si at 2.635", "bader_charge_e": -0.08}, "neighbours_ang": "1 Mo at 2.142, 1 Si at 2.385, 1 Si at 2.476, 1 Si at 2.508, 1 Si at 2.551, 1 Mo at 2.892, 1 Mo at 2.928, 1 Mo at 2.985, 1 Si at 2.988, 1 Mo at 3.023, 1 Si at 3.088, 1 Si at 3.119", "move_off_the_site_ang": 0.51, "bader_charge_e": -0.79, "segregation_on_the_coarser_mesh_eV": 0.014}}, {"height_ang": -5.62, "segregation_energy_eV": {"r2SCAN": -0.027, "PBEsol": -0.016, "RPBE": -0.023}, "r2SCAN": {"without_the_guest": {"neighbours_ang": "1 Si at 2.570, 3 Mo at 2.602, 1 Mo at 2.612, 1 Mo at 2.624, 4 Si at 2.630", "bader_charge_e": -0.07}, "neighbours_ang": "1 Mo at 2.147, 3 Si at 2.487, 1 Si at 2.497, 1 Mo at 2.930, 1 Mo at 2.941, 1 Mo at 2.966, 1 Si at 2.978, 1 Mo at 3.000", "move_off_the_site_ang": 0.49, "bader_charge_e": -0.78, "segregation_on_the_coarser_mesh_eV": -0.053}}, {"height_ang": -10.15, "segregation_energy_eV": {"r2SCAN": 0.005}, "r2SCAN": {"without_the_guest": {"neighbours_ang": "1 Si at 2.575, 4 Mo at 2.605, 1 Mo at 2.622, 4 Si at 2.628", "bader_charge_e": -0.08}, "neighbours_ang": "1 Mo at 2.151, 4 Si at 2.494, 2 Mo at 2.935, 1 Mo at 2.962, 1 Mo at 2.969, 1 Si at 2.981", "move_off_the_site_ang": 0.48, "bader_charge_e": -0.78, "segregation_on_the_coarser_mesh_eV": 0.007}}, {"height_ang": -12.41, "role": "the reference", "stands_at_eV": 0.0, "r2SCAN": {"without_the_guest": {"neighbours_ang": "1 Si at 2.575, 4 Mo at 2.605, 1 Mo at 2.622, 4 Si at 2.628", "bader_charge_e": -0.08}, "neighbours_ang": "1 Mo at 2.151, 4 Si at 2.496, 2 Mo at 2.934, 2 Mo at 2.963, 1 Si at 2.980", "move_off_the_site_ang": 0.48, "bader_charge_e": -0.78}}], "relaxation_volume_at_the_reference_from_the_cell's_pressure_r2SCAN_ang3": 1.4, "clean_fault_r2SCAN": {"energy_mJ_per_m2": 323, "expansion_along_the_normal_ang": -0.08, "volume_for_each_site_ang3": 13.32}, "perfect_crystal_r2SCAN": {"space_group": "I4/mmm (139)", "unstrained_cell_to_which_the_indices_refer": {"a_ang": 3.202, "b_ang": 3.202, "c_ang": 7.818, "alpha": 90.0, "beta": 90.0, "gamma": 90.0}, "bulk_modulus_at_fixed_shape_and_sites_GPa": 222}, "structures_r2SCAN": {"about": "The atoms are those nearest the guest, in Å from it, with z along the fault's normal.", "cell_ang": [[9.035, 0.0, 0.0], [4.496, 7.837, 0.0], [-2.259, 0.0, 24.824]], "at_a_height_of_-1.11_ang": ["F 0.000 0.000 0.000", "Si 0.508 0.350 -1.776", "Mo 1.702 1.057 0.606", "Si 1.713 -1.639 0.559", "Si -0.619 2.365 0.595", "Mo -1.768 -0.964 -1.824", "Si 0.511 -2.225 -1.672", "Si -1.723 1.651 -1.676", "Mo -0.553 -2.962 0.568", "Si -0.582 -1.485 2.630", "Mo -0.580 1.084 2.827", "Mo -2.877 1.071 0.550", "Si -2.736 -1.526 0.529", "Si 1.675 -0.289 2.746", "Mo 2.789 -0.917 -1.683", "Mo 0.537 2.967 -1.695", "Si 2.765 1.666 -1.690", "Si -2.770 -0.269 2.725", "Si 1.657 2.370 2.768", "Si 3.982 -0.287 0.549", "Si 1.705 3.632 0.540", "Si -0.609 -0.290 -3.996", "Si -1.693 -3.533 -1.696", "Si -3.961 0.383 -1.700", "Mo 1.717 -2.887 2.783", "Mo 1.671 1.029 -3.986", "Si 1.682 -1.579 -3.955", "Si -0.559 3.653 2.774", "Si -2.847 2.360 2.773", "Si 3.937 2.364 0.553"], "at_the_reference": ["F 0.000 0.000 0.000", "Mo 1.862 1.078 0.000", "Si 0.736 0.425 2.344", "Si 0.736 0.426 -2.345", "Si -0.425 2.459 0.000", "Si 1.922 -1.593 0.000", "Mo -2.713 1.117 0.000", "Mo -0.381 -2.910 0.000", "Mo -1.564 -0.907 2.347", "Mo -1.564 -0.907 -2.348", "Si -2.578 -1.494 0.000", "Si -1.532 1.675 2.215", "Si -1.532 1.675 -2.215", "Si 0.691 -2.163 2.215", "Si 0.691 -2.163 -2.215", "Mo 0.711 3.021 2.270", "Mo 0.711 3.021 -2.271", "Mo 2.974 -0.887 2.270", "Mo 2.975 -0.888 -2.271", "Si 2.967 1.717 2.231", "Si 2.967 1.717 -2.231", "Si 1.856 3.662 0.000", "Si 4.101 -0.213 0.000", "Si -1.511 -3.488 2.257", "Si -3.777 0.425 2.257", "Si -3.777 0.425 -2.258", "Si -1.511 -3.489 -2.258", "Si -0.423 -0.246 4.550", "Si -0.423 -0.245 -4.551", "Si 4.117 2.383 0.000"]}, "notes_on_the_results": {"doubts": ["The guest lies 0.48 Å off its site at the reference, and not every direction was tried at each site. "]}, "run_times": ["r²SCAN relaxation of the perfect crystal, in the DFT code (3 atoms): 56 s on 8 vCPUs (AMD EPYC).", "a search of a boundary's structures on the learned potential PET-MAD (33 atoms): 34 s on 16 vCPUs (Intel Xeon).", "r²SCAN relaxation of a fault, with single points of it and of the perfect crystal, in the DFT code (33 atoms): 749 s on 16 vCPUs (AMD EPYC).", "a search of a guest's sites and forms on the learned potential PET-MAD (132 atoms): 64 s on 16 vCPUs (AMD EPYC).", "r²SCAN runs of the wide cell without a guest, in the DFT code, 2 runs (132 atoms): 215 to 306 s each on 16 vCPUs (AMD EPYC).", "r²SCAN relaxation and single point of a guest at one site, in the DFT code, 10 runs (132 atoms): 633 to 2,703 s each on 32 vCPUs (AMD EPYC, Intel Xeon).", "PBEsol search for the perfect crystal's volume, in the DFT code (3 atoms): 12 s on 8 vCPUs (AMD EPYC).", "PBEsol single points on r²SCAN's structures, in the DFT code, 4 runs (132 atoms): 430 to 1,564 s each on 16 vCPUs (AMD EPYC, Intel Xeon, Intel Xeon 6975P-C).", "RPBE search for the perfect crystal's volume, in the DFT code (3 atoms): 15 s on 8 vCPUs (AMD EPYC).", "RPBE single points on r²SCAN's structures, in the DFT code, 4 runs (132 atoms): 457 to 1,437 s each on 16 vCPUs (AMD EPYC, Intel Xeon)."]}